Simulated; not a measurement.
{"formula": "Ti4TaC5", "space_group": "I4/m", "property": "Bader charges", "method": {"name": "r²SCAN, with Bader's analysis of the density", "program": "our DFT code", "known_error": "In our tests on over 100 crystals, our DFT code's and VASP's mean charges of an element differed by 0.01 e in the median, and by about 0.3 e at most, in perchlorates, where our DFT code's match a calculation with all the electrons."}, "notes": ["A Bader charge is not an oxidation state: in a salt it's usually smaller, and in an alloy it also counts how the atoms share the space.", "Our own script averages the atoms' charges, and gives any maximum of the density on a bond between two like atoms of a non-metal or metalloid to those atoms.", "Electrons between the atoms, as in an electride, count as an atom's unless the density has a maximum there.", "The values leave out spin–orbit coupling."], "structure": {"cell": {"a": 6.889, "c": 4.36}, "sites": [["Ti", "8h", 0.1986, 0.4009, 0], ["Ta", "2a", 0, 0, 0], ["C", "2b", 0, 0, 0.5], ["C", "8h", 0.1, 0.6985, 0]], "relaxed_in": "r²SCAN", "starting_structure": "a guess, made by putting other elements into another crystal's structure, and relaxing or resizing it with learned potentials"}, "values": {"mean_charges_e": {"Ti": 1.79, "Ta": 2.09, "C": -1.85}, "mean_basin_volumes_Å3": {"Ti": 7.8, "Ta": 10.4, "C": 12.3}}, "ground_state": {"method": "r²SCAN", "program": "our DFT code", "energy_above_hull_meV_per_atom": 0, "magnetic_order": "none"}, "run_times": {"this_property": ["Our DFT code, r²SCAN single point with Bader charges (10 atoms, 864 k-points): 22 s on 4 vCPUs (AMD EPYC)."]}}